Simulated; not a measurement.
{"formula": "SrY2RhO6", "space_group": "P2_1/c", "property": "magnetic ground state among collinear orders", "method": {"name": "r²SCAN", "program": "dft", "known_error": "On insulators without a U in our tests, it told rightly whether a magnet has a net moment or is an antiferromagnet in 124 of 135, missed measured ordered moments by 0.4 μB on average, and gave an order to 9 of 22 that really have none. Its competing phases and elements may have used one too. Put on one zero, their energies agreed within 0.13 meV per atom in nine of ten, but about one magnetic run in fifty ended in another state."}, "notes": ["The moments are spins alone, and a site's is that within a sphere whose radius is about 0.4 of its atom's shortest bond. That holds only a third to three quarters of a 4d or 5d ion's spin.", "A label such as O1 counts that element's sites, in the structure's order."], "caution": "Some of these results are doubtful; see the notes after them.", "structure": {"cell": {"a": 5.482, "b": 5.976, "c": 9.948, "beta": 123.19}, "sites": [["Y", "4e", 0.2126, 0.0372, 0.7198], ["Sr", "2a", 0, 0, 0], ["Rh", "2d", 0.5, 0, 0.5], ["O", "4e", 0.1644, 0.1539, 0.4762], ["O", "4e", 0.2247, 0.7378, 0.3828], ["O", "4e", 0.4273, 0.124, 0.2866]], "relaxed_in": "r²SCAN", "starting_structure": "a guess, made by putting other elements into a known structure and scaling its cell"}, "values": {"magnetic_order": "antiferromagnetic", "kind_of_order_is_decided_in_this_method": true, "net_moment_μB_per_formula_unit": 0.0, "site_moments_μB": {"Rh": [0.55, -0.55], "O1": [0.08, -0.08], "O2": [0.04, -0.04]}, "list_of_orders": [{"order": "the ground state's order (spins opposed in all of the Rh–Rh pairs at 5.48 Å, all at 5.80 Å, none at 5.82 Å and none at 5.98 Å)", "energy_meV_per_magnetic_atom": -2.7}, {"order": "spins opposed in all of the Rh–Rh pairs at 5.48 Å, half at 5.80 Å, half at 5.82 Å and none at 5.98 Å", "energy_meV_per_magnetic_atom": -2.4}, {"order": "spins opposed in all of the Rh–Rh pairs at 5.48 Å, none at 5.80 Å, all at 5.82 Å and none at 5.98 Å", "energy_meV_per_magnetic_atom": -2.1}, {"order": "spins opposed in all of the Rh–Rh pairs at 5.48 Å, half at 5.80 Å, half at 5.82 Å and all at 5.98 Å", "energy_meV_per_magnetic_atom": -1.4}, {"order": "parallel spins", "energy_meV_per_magnetic_atom": 0}]}, "ground_state": {"method": "r²SCAN", "program": "dft", "energy_above_hull_meV_per_atom": 139}, "notes_on_the_results": {"notes": ["By their coarse meshes of k-points, the list's energies can be several meV off.", "The crystal's relaxation moved far from the starting structure.", "Spins are opposed in all of the Rh–Rh pairs at 5.48 Å and in all at 5.80 Å. The spins form alternating (1 0 −2) layers, 4.6 Å apart.", "This is the lowest state found from nine collinear starts. The list's distances and energies, per Rh, are from rougher runs with fewer k-points, on the structure relaxed from parallel spins. With the full k-points, and relaxed only where that promised a gain, this state lies 2.7 meV per Rh below parallel spins. Relaxing this order promised next to no gain, so its structure is the one to which the parallel start relaxed. The list leaves out further states, from +0.2 up.", "Without a U, the gap in r²SCAN of a compound with moments on an open d shell can be several times too narrow.", "The ground state leaves out spin–orbit coupling, which is strong on Rh, and can change or remove the moments, and with them the order and any gap."]}}